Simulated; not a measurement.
{"material": "Fm-3m PbS(100) on P6₃/mmc MoTe₂(0001)", "family": "junctions of semiconductors and insulators", "design": {"substrate": "MoTe2", "film": "PbS", "fit": 1}, "method": "One abrupt interface between two stoichiometric slabs in vacuum, at 0 K, with the film strained to the substrate. Indices are on the axes of each space group's standard setting. Each crystal was relaxed beforehand in r²SCAN+rVV10 in VASP. The learned potential PET-MAD ranked its faces and endings, and with D3 chose the arrangement, and but for magnetic metals and some other magnets set the film's thinning and inner displacements and each slab's far face, which DFT holds as they are. r²SCAN+rVV10 in our DFT code (PAW, 480 eV, dipole correction) relaxed up to 6 Å on each side of the interface, and the same atoms of each slab alone, for up to three pairs of endings. The values are those of the pair with the highest work of separation less the cost of its two cuts, which is the potential's less what the bare slabs gain in DFT. Band edges are those of the unstrained bulk crystals in HSE06, plus any spin–orbit shift, lined up by the atoms' potentials in each slab's middle, and followed to the interface along any field there. The spin–orbit shifts of PbS are HSE06's own, on that build. They're how far the whole zone's edges move, against the mean potential, when the coupling is turned on. The spin–orbit shifts of MoTe₂ are from r²SCAN in VASP.", "check_against_measurements": {"summary": "The valence offsets were compared with published measurements on 103 pairs, whatever face was measured, and the conduction offsets on 40, many of them derived from measured gaps. They were 0.91 and 0.93 eV off (root mean square). Half of the valence offsets were within 0.38 eV, but 19 missed by over 1 eV, and the worst by 3.9 eV. Sorted afterwards, those with a face that is said to be made neutral by a partly filled plane, or with a warning of a field, did no better than predicting no change, and those with a gap of over 6 eV were about 1.2 eV off. The work and the dipole are unchecked. About a fifth of the library was added after this comparison: most of its magnets, ordered alloys and semimetals, every crystal of over 24 atoms, and those with Pr, Nd or a noble gas.", "properties": {"valence offset": {"bar": "missed, with a mean error in a change of 0.92 eV, against a bar of 0.35 and 1.76 for predicting no change", "least_change_taken_as_resolved": "0.95 eV"}, "conduction offset": {"bar": "missed, with a mean error in a change of 0.70 eV, against a bar of 0.35 and 1.42 for predicting no change", "least_change_taken_as_resolved": "0.95 eV"}}}, "known_limit": "Our DFT code often warns that a k-mesh, which is shifted off Γ, lacks the crystal's symmetry. For 107 bulk crystals with that warning, the HSE06 gaps were within 0.1 eV of VASP's. Its effect on the slabs is untested.", "warnings": ["Nothing tests how far the two crystals would react in time, or whether this interface could be grown. Other faces, endings or oxygen contents can give very different values."], "caution": "Some of these results are doubtful; see the notes after them.", "substrate": {"formula": "MoTe2", "space_group": "P6_3/mmc", "lattice_lengths_A": [3.546, 3.546, 14.239], "face": "(0001)", "cells_in_the_ending": 1, "outer_planes_before_relaxing": "Te, Mo at 1.8 Å", "on_the_relaxed_bare_face": "each element's outermost atom lies at a depth of 0.0 Å for Te and 1.8 Å for Mo", "hse06_gap_eV": 1.19, "r2scan_rvv10_gap_without_spin_orbit_coupling_eV": 0.9, "spin_orbit_coupling_included": true, "bare_ionisation_energy_eV": 5.14, "bare_electron_affinity_eV": 3.95}, "film": {"formula": "PbS", "space_group": "Fm-3m", "lattice_lengths_A": [5.944, 5.944, 5.944], "face": "(100)", "cells_in_the_ending": 1, "outer_planes_before_relaxing": "PbS, PbS at 3.0 Å", "on_the_relaxed_bare_face": "each element's outermost atom lies at a depth of 0.0 Å for Pb and 0.0 Å for S", "note": "The lattice lengths are the unstrained crystal's, and the bare levels the strained film's.", "hse06_gap_eV": 0.3, "r2scan_rvv10_gap_without_spin_orbit_coupling_eV": 0.59, "spin_orbit_coupling_included": true, "bare_ionisation_energy_eV": 4.47, "bare_electron_affinity_eV": 4.17}, "fit": "3 cells of PbS(100) on 5 of MoTe₂(0001), with [001] along [1-100], in 54.4 Å² and 108 atoms; the film is strained by +3.3% and −0.6% in the plane and −0.2% along its normal", "values": {"valence_offset_eV": 0.57, "conduction_offset_eV": -0.33, "work_of_separation_J_per_m2": 0.4, "shortest_distance_across_A": 3.73, "interface_dipole_eV": -0.1, "alignment": "straddling (type I), with the lower conduction edge in PbS and the higher valence edge in PbS"}, "standard_errors": {}, "definitions": {"valence_offset_eV": "The film's valence edge less the substrate's.", "conduction_offset_eV": "The film's conduction edge less the substrate's.", "work_of_separation_J_per_m2": "The energy to part the interface into two relaxed slabs, with the film still strained.", "shortest_distance_across_A": "The shortest distance between an atom of the substrate and one of the film.", "interface_dipole_eV": "How far joining raises the film's levels against the substrate's, from where a common vacuum level puts them."}, "search": ["the learned potential PET-MAD, with D3's dispersion, relaxed 32 placings, and has a work of separation of 0.41 J/m² for this one", "MoTe₂ ends, before relaxing and in one cell of its face, in Te, Mo at 1.8 Å", "PbS ends, before relaxing and in one cell of its face, in PbS, PbS at 3.0 Å"], "other_endings": [], "bonding": "shortest distance across 3.73 Å (Pb–Te, the film's atom first); contacts within 1.17 times their covalent radii and 0.7 Å of both atoms' shortest: none", "structure": {"cell_A": [[0.0, 6.142, 0.0], [-8.865, -3.071, 0.0], [0.0, 0.0, 64.0]], "symbols": "Te Mo Te Te Mo Te Te Mo Te Te Mo Te Te Mo Te Te Mo Te Te Mo Te Te Mo Te Te Mo Te Te Mo Te Te Mo Te Te Mo Te Te Mo Te Te Mo Te Te Mo Te Te Mo Te Te Mo Te Te Mo Te Te Mo Te Te Mo Te Pb S Pb S Pb S Pb S Pb S Pb S Pb S Pb S Pb S Pb S Pb S Pb S Pb S Pb S Pb S Pb S Pb S Pb S Pb S Pb S Pb S Pb S Pb S Pb S", "substrate_atoms": 60, "positions_from_the_learned_potential_A": [[-5.32, 1.02, 7.52], [-7.1, 2.05, 9.31], [-5.32, 1.02, 11.1], [-7.09, 2.05, 14.58], [-5.32, 1.02, 16.38], [-7.09, 2.05, 18.17], [-5.32, 1.02, 21.7], [-7.09, 2.05, 23.5], [-5.32, 1.02, 25.29], [-7.08, 1.97, 28.78], [-5.31, 0.94, 30.57], [-7.09, 1.97, 32.37], [-1.78, 1.02, 7.52], [-3.55, 2.05, 9.31], [-1.78, 1.02, 11.1], [-3.55, 2.05, 14.58], [-1.77, 1.02, 16.38], [-3.55, 2.05, 18.17], [-1.77, 1.02, 21.7], [-3.55, 2.05, 23.5], [-1.77, 1.02, 25.29], [-3.54, 1.97, 28.78], [-1.76, 0.95, 30.57], [-3.54, 1.97, 32.36], [-3.55, 4.09, 7.52], [-5.33, -1.02, 9.31], [-3.55, 4.09, 11.1], [-5.32, -1.02, 14.58], [-3.55, 4.09, 16.38], [-5.32, -1.02, 18.17], [-3.55, 4.09, 21.7], [-5.32, -1.02, 23.5], [-3.55, 4.09, 25.29], [-5.31, -1.1, 28.78], [-3.54, 4.02, 30.57], [-5.31, -1.1, 32.36], [-7.1, -2.05, 7.52], [-0.01, 2.05, 9.31], [-7.1, -2.05, 11.1], [0.0, 2.05, 14.58], [-7.09, -2.05, 16.38], [0.0, 2.05, 18.17], [-7.09, -2.05, 21.7], [0.0, 2.05, 23.5], [-7.09, -2.05, 25.29], [-8.85, -1.1, 28.78], [-7.08, -2.13, 30.57], [-8.85, -1.1, 32.37], [-0.0, 4.09, 7.52], [-1.78, 5.12, 9.31], [-0.01, 4.09, 11.1], [-1.77, 5.12, 14.58], [0.0, 4.09, 16.38], [-1.77, 5.12, 18.17], [0.0, 4.09, 21.7], [-1.77, 5.12, 23.5], [0.0, 4.09, 25.29], [-1.76, 5.04, 28.78], [-8.85, 0.94, 30.57], [-1.76, 5.04, 32.36], [-3.53, 0.42, 56.48], [-3.52, 3.23, 56.44], [-3.52, 3.36, 53.67], [-3.52, 0.26, 53.71], [-3.53, 0.3, 50.58], [-3.53, 3.37, 50.58], [-3.53, 3.37, 47.61], [-3.53, 0.3, 47.61], [-3.53, 0.3, 44.64], [-3.53, 3.37, 44.64], [-3.53, 3.37, 41.68], [-3.53, 0.3, 41.68], [-3.52, 0.33, 38.59], [-3.52, 3.35, 38.58], [-3.53, 3.49, 35.78], [-3.52, 0.15, 35.82], [-0.57, 3.49, 56.48], [-0.56, 0.16, 56.44], [-0.57, 0.29, 53.67], [-0.56, 3.33, 53.71], [-0.57, 3.37, 50.58], [-0.57, 0.3, 50.58], [-0.57, 0.3, 47.61], [-0.57, 3.37, 47.61], [-0.57, 3.37, 44.64], [-0.57, 0.3, 44.64], [-0.57, 0.3, 41.68], [-0.57, 3.37, 41.68], [-0.57, 3.41, 38.59], [-0.56, 0.33, 38.56], [-0.58, 0.19, 35.76], [-0.55, 3.54, 35.83], [-6.48, 3.49, 56.48], [-6.47, 0.16, 56.44], [-6.48, 0.29, 53.67], [-6.47, 3.33, 53.71], [-6.48, 3.37, 50.58], [-6.48, 0.3, 50.58], [-6.48, 0.3, 47.61], [-6.48, 3.37, 47.61], [-6.48, 3.37, 44.64], [-6.48, 0.3, 44.64], [-6.48, 0.3, 41.68], [-6.48, 3.37, 41.68], [-6.48, 3.41, 38.59], [-6.48, 0.33, 38.57], [-6.48, 0.2, 35.76], [-6.48, 3.54, 35.82]], "relaxed_positions_A": [[-5.32, 1.02, 7.52], [-7.1, 2.05, 9.31], [-5.32, 1.02, 11.1], [-7.09, 2.05, 14.58], [-5.32, 1.02, 16.38], [-7.09, 2.05, 18.17], [-5.32, 1.02, 21.7], [-7.09, 2.05, 23.5], [-5.32, 1.02, 25.29], [-7.09, 1.97, 28.79], [-5.31, 0.95, 30.58], [-7.09, 1.97, 32.38], [-1.78, 1.02, 7.52], [-3.55, 2.05, 9.31], [-1.78, 1.02, 11.1], [-3.55, 2.05, 14.58], [-1.77, 1.02, 16.38], [-3.55, 2.05, 18.17], [-1.77, 1.02, 21.7], [-3.55, 2.05, 23.5], [-1.77, 1.02, 25.29], [-3.54, 1.98, 28.79], [-1.76, 0.95, 30.58], [-3.54, 1.98, 32.37], [-3.55, 4.09, 7.52], [-5.33, -1.02, 9.31], [-3.55, 4.09, 11.1], [-5.32, -1.02, 14.58], [-3.55, 4.09, 16.38], [-5.32, -1.02, 18.17], [-3.55, 4.09, 21.7], [-5.32, -1.02, 23.5], [-3.55, 4.09, 25.29], [-5.31, -1.09, 28.79], [-3.54, 4.03, 30.58], [-5.31, -1.1, 32.37], [-7.1, -2.05, 7.52], [-0.01, 2.05, 9.31], [-7.1, -2.05, 11.1], [0.0, 2.05, 14.58], [-7.09, -2.05, 16.38], [0.0, 2.05, 18.17], [-7.09, -2.05, 21.7], [0.0, 2.05, 23.5], [-7.09, -2.05, 25.29], [-8.85, -1.1, 28.79], [-7.08, -2.12, 30.58], [-8.85, -1.1, 32.38], [-0.0, 4.09, 7.52], [-1.78, 5.12, 9.31], [-0.01, 4.09, 11.1], [-1.77, 5.12, 14.58], [0.0, 4.09, 16.38], [-1.77, 5.12, 18.17], [0.0, 4.09, 21.7], [-1.77, 5.12, 23.5], [0.0, 4.09, 25.29], [-1.76, 5.05, 28.79], [-8.86, 0.95, 30.58], [-1.76, 5.05, 32.37], [-3.52, 0.45, 56.46], [-3.52, 3.26, 56.42], [-3.52, 3.39, 53.65], [-3.51, 0.29, 53.69], [-3.52, 0.33, 50.55], [-3.52, 3.4, 50.55], [-3.52, 3.4, 47.59], [-3.52, 0.33, 47.59], [-3.52, 0.33, 44.62], [-3.52, 3.4, 44.62], [-3.52, 3.4, 41.66], [-3.52, 0.33, 41.66], [-3.52, 0.35, 38.59], [-3.52, 3.33, 38.55], [-3.53, 3.5, 35.77], [-3.52, 0.19, 35.81], [-0.57, 3.52, 56.46], [-0.56, 0.19, 56.42], [-0.56, 0.32, 53.65], [-0.56, 3.36, 53.69], [-0.57, 3.4, 50.55], [-0.57, 0.33, 50.55], [-0.57, 0.33, 47.59], [-0.57, 3.4, 47.59], [-0.57, 3.4, 44.62], [-0.57, 0.33, 44.62], [-0.57, 0.33, 41.66], [-0.57, 3.4, 41.66], [-0.56, 3.39, 38.59], [-0.57, 0.37, 38.55], [-0.57, 0.2, 35.76], [-0.55, 3.53, 35.82], [-6.48, 3.52, 56.46], [-6.47, 0.19, 56.42], [-6.47, 0.32, 53.65], [-6.47, 3.36, 53.69], [-6.48, 3.4, 50.55], [-6.48, 0.33, 50.55], [-6.48, 0.33, 47.59], [-6.48, 3.4, 47.59], [-6.48, 3.4, 44.62], [-6.48, 0.33, 44.62], [-6.48, 0.33, 41.66], [-6.48, 3.4, 41.66], [-6.48, 3.39, 38.59], [-6.48, 0.37, 38.55], [-6.48, 0.21, 35.76], [-6.49, 3.53, 35.81]], "largest_force_eV_per_A": 0.023}, "notes_on_the_results": {"warnings": ["Spin–orbit coupling may close or invert PbS's gap, so its edges may be out by a few tenths of an eV.", "The comparison with measurements had no search of the whole zone, and took every spin–orbit shift from r²SCAN, so it doesn't test how the edges of PbS are found here."]}, "run_times": ["structure search with the learned potential PET-MAD and D3 (108 atoms): 125 s on 16 vCPUs (AMD EPYC).", "r²SCAN+rVV10 potentials and edges of a bulk crystal in our DFT code, 2 runs (2 to 6 atoms): 4 to 5 s each on 16 vCPUs (AMD EPYC).", "HSE06 band edges of a bulk crystal in our DFT code, 2 runs (2 to 6 atoms): 8 to 31 s each on 16 vCPUs (AMD EPYC, Intel Xeon).", "r²SCAN+rVV10 relaxation of a slab in our DFT code, 3 runs (48 to 108 atoms): 21 to 715 s each on 16 vCPUs (AMD EPYC).", "r²SCAN+rVV10 single point of a slab in our DFT code, 3 runs (48 to 108 atoms): 29 to 283 s each on 16 vCPUs (AMD EPYC).", "HSE06 band edges of MoTe₂, at listed points and over the zone, in our DFT code (6 atoms): 16 s on 16 vCPUs (AMD EPYC).", "HSE06 band edges of PbS, at listed points and over the zone, in our DFT code (2 atoms): 9 s on 16 vCPUs (AMD EPYC).", "HSE06 band edges of PbS over the zone, without and with spin–orbit coupling, each started from r²SCAN, in our DFT code (2 atoms): 54 s on 16 vCPUs (Intel Xeon)."]}